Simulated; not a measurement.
{"formula": "BaCmCl5", "space_group": "C2/c", "property": "orbital make-up of the electronic states", "method": {"name": "r²SCAN+rVV10, with Löwdin's projections of the states", "program": "our DFT code", "known_error": "In our tests on 61 crystals, our DFT code and VASP agreed within 0.05 eV on a centre and 1 point on a share nine times in ten, but another choice of orbitals often changes a share by 10 to 60% of itself, and typically moves a centre by 0.1 eV, or by 0.3 for an early metal's d and 0.7 for a metal's p."}, "notes": ["Our DFT code projects the states on free atoms' orbitals, made orthogonal by Löwdin's method, and our own script averages over energy, so counts and shares are approximate.", "A shell's centre is the mean energy of the middle 80% of its filled states, over all its element's atoms, and its marks are the means around their 10% and 90% points. Its count includes its share of the bonds, so a formally empty shell has one too.", "Energies are from the valence-band top, and states are counted down to −12 eV, or −17 for Ba 5p, Cm 6d and Cl 3p. A shell may have gaps between its marks, so its centre is a mean and needn't be a level. Weight in a distant band can pull a mark far out, and the centre too.", "In reality the 5f states of Cm are much changed by spin–orbit coupling and by correlation, which are left out, so their figures are only a rough guide.", "The shares of the highest filled and the lowest empty state are means over any states that are degenerate with them. Those within 0.3 eV can differ, since a flatter band nearby can outweigh that state.", "The rest of the states lies in shells that aren't named, such as most elements' outer s, or in no orbital, as between the atoms. Most metals' empty p shells aren't projected on, so their neighbours' counts and shares take in part of that weight.", "The empty d shell of Ba is projected on for the shares, and not for the counts.", "The d shells of Ba and Cm are wide enough to take in part of the neighbours' states, so their weight in the filled states can be too high.", "These states are calculated without spin–orbit coupling, which would split Ba 5p.", "The remaining notes are on the crystal's structure and ground state.", "Nearly all the compounds of Cm from which the hull is built are copies of like elements' compounds, so a missing competing phase is likelier than usual.", "The gap of a halide in r²SCAN+rVV10 is typically 25 to 35% too narrow, by our tests.", "With spin–orbit coupling a gap in r²SCAN+rVV10 is usually too narrow, so it needn't be nearer the real one than the gap without.", "r²SCAN+rVV10 can choose the wrong magnetic order, or give one to a crystal that really has none."], "caution": "The crystal's structure or ground state is in some doubt; see the notes after the results.", "structure": {"cell": {"a": 5.514, "b": 19.308, "c": 6.852, "beta": 92.94}, "sites": [["Ba", "4e", 0, 0.1727, 0.25], ["Cm", "4e", 0, 0.422, 0.25], ["Cl", "4e", 0, 0.8707, 0.25], ["Cl", "8f", 0.007, 0.3096, 0.9945], ["Cl", "8f", 0.2465, 0.4667, 0.5999]], "relaxed_in": "r²SCAN+rVV10", "starting_structure": "a guess, made by putting other elements into another crystal's structure, with its cell estimated from like compounds, by learned potentials and a fit to DFT's volumes"}, "values": {"filled_shells": {"Ba 5p": {"electrons_per_atom": 6.0, "centre_eV": -11.18, "lower_mark_eV": -11.4, "upper_mark_eV": -11.0}, "Cm 6d": {"electrons_per_atom": 1.7, "centre_eV": null, "lower_mark_eV": null, "upper_mark_eV": -1.3}, "Cm 5f": {"electrons_per_atom": 7.1, "centre_eV": -1.62, "lower_mark_eV": -2.4, "upper_mark_eV": -0.9}, "Cl 3p": {"electrons_per_atom": 5.5, "centre_eV": -1.87, "lower_mark_eV": -3.2, "upper_mark_eV": -0.7}}, "shares_within_0.3_eV_of_the_valence_band_top_percent": {"Cl 3p": 86, "Cm 5f": 12, "Cm 6d": 1, "the rest": 1}, "shares_within_0.3_eV_of_the_conduction_band_bottom_percent": {"Cm 5f": 96, "Cl 3p": 1, "Cm 6d": 1, "the rest": 1}, "shares_of_the_highest_filled_state_percent": {"Cl 3p": 89, "Cm 5f": 10}, "shares_of_the_lowest_empty_state_percent": {"Cm 5f": 98, "the rest": 2}, "other_spins_edge_below_the_valence_band_top_eV": 0.22, "other_spins_edge_above_the_conduction_band_bottom_eV": 0.77, "top_and_bottom_have_opposite_spins": true}, "ground_state": {"method": "r²SCAN+rVV10", "program": "our DFT code", "energy_above_hull_meV_per_atom": 0, "magnetic_order": "ferromagnetic", "kind_of_order_is_decided_in_this_method": false}, "notes_on_the_results": {"notes": ["Part of Cm 6d lies far down, among the s bands, which pull its lower mark down to −14.1 eV, and can pull its centre too, which comes out at −4.77 eV, so neither is given as a value.", "The highest energy at which Ba 5p holds most of the states is −10.92 eV, and the next band begins 6.95 eV above that.", "The remaining notes are on the crystal's structure and ground state.", "The magnetic order is undecided, since the lowest states are too close to rank with confidence.", "The gap depends on the order: in r²SCAN+rVV10 and on the same k-points, another state, with opposed spins and no net moment, has a gap that is 0.11 eV wider."]}, "run_times": {"this_property": ["Our DFT code, r²SCAN+rVV10 single point with density of states, 2 runs (14 atoms, 100 k-points, 968-point k-mesh for the density of states, spin-polarised): 3.7 to 4.0 min each on 16 vCPUs (Intel Xeon).", "Of these, the runs added for the analysis of the shells (methods run: r²SCAN+rVV10) used 64 vCPU-minutes.", "Of these, the runs added for the analysis of the band edges (methods run: r²SCAN+rVV10) used 59 vCPU-minutes.", "A calculation may also rest on runs that weren't added for it."]}}